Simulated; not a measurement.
{"formula": "SrCuSn", "space_group": "Imm2", "property": "orbital make-up of the electronic states", "method": {"name": "r²SCAN, with Löwdin's projections of the states", "program": "our DFT code", "known_error": "In our tests on 61 crystals, our DFT code and VASP agreed within 0.05 eV on a centre and 1 point on a share nine times in ten, but another choice of orbitals often changes a share by 10 to 60% of itself, and typically moves a centre by 0.1 eV, or by 0.3 for an early metal's d and 0.7 for a metal's p."}, "notes": ["Our DFT code projects the states on free atoms' orbitals, made orthogonal by Löwdin's method, and our own script averages over energy, so counts and shares are approximate.", "A shell's centre is the mean energy of the middle 80% of its filled states, over all its element's atoms, and its marks are the means around their 10% and 90% points. Its count includes its share of the bonds, so a formally empty shell has one too.", "Energies are from the Fermi level, and states are counted down to −12 eV, or −17 for Sn 5s and Sn 5p. A shell may have gaps between its marks, so its centre is a mean and needn't be a level. Weight in a distant band can pull a mark far out, and the centre too.", "Densities of states are of both spins, and are converged to about 5%, except beside narrow peaks and in dips. Those at the Fermi level are averaged over about 0.1 eV, so beside a steep edge they take in its tail.", "The rest of the states lies in shells that aren't named, such as most elements' outer s, or in no orbital, as between the atoms. Most metals' empty p shells aren't projected on, so their neighbours' counts and shares take in part of that weight.", "The empty d shell of Sr is projected on for the shares, and not for the counts.", "The d shell of Sr is wide enough to take in part of the neighbours' states, so its weight at the Fermi level can be too high.", "These states are calculated without spin–orbit coupling, which would split Sn 5p."], "structure": {"cell": {"a": 4.702, "b": 23.51, "c": 8.062}, "sites": [["Sr", "2a", 0, 0, 0], ["Sr", "2b", 0, 0.5, 0.0935], ["Sr", "4d", 0, 0.1643, 0.0946], ["Sr", "4d", 0, 0.3293, 0.0028], ["Cu", "4d", 0, 0.0731, 0.3861], ["Cu", "4d", 0, 0.2281, 0.7173], ["Cu", "4d", 0, 0.3946, 0.3816], ["Sn", "4d", 0, 0.1032, 0.7114], ["Sn", "4d", 0, 0.2698, 0.3859], ["Sn", "4d", 0, 0.4351, 0.7157]], "relaxed_in": "r²SCAN", "starting_structure": "a guess, made by putting other elements into another crystal's structure, and relaxing or resizing it with learned potentials"}, "values": {"filled_shells": {"Cu 3d": {"electrons_per_atom": 9.8, "centre_eV": -2.72, "lower_mark_eV": -3.2, "upper_mark_eV": -2.2}, "Sn 5s": {"electrons_per_atom": 1.6, "centre_eV": -7.23, "lower_mark_eV": -8.4, "upper_mark_eV": -3.5}, "Sn 5p": {"electrons_per_atom": 3.7, "centre_eV": -1.96, "lower_mark_eV": -4.0, "upper_mark_eV": -0.4}}, "states_at_the_fermi_level_per_eV_per_atom": 0.39, "mean_states_per_eV_per_atom_in_ranges_from_the_fermi_level": {"−1.5 to 0 eV": 0.58, "−0.3 to 0 eV": 0.45, "0 to 0.3 eV": 0.33, "0 to 1.5 eV": 0.32}, "shares_at_the_fermi_level_percent": {"Sn 5p": 50, "Sr 4d": 30, "Cu 3d": 10, "Sn 5s": 2, "the rest": 8}, "states_at_the_fermi_level_per_eV_per_atom_of_its_element": {"Sr 4d": 0.35, "Cu 3d": 0.12, "Sn 5s": 0.02, "Sn 5p": 0.58}}, "ground_state": {"method": "r²SCAN", "program": "our DFT code", "energy_above_hull_meV_per_atom": 81, "magnetic_order": "none"}, "notes_on_the_results": {"notes": ["Within 1.5 eV of the Fermi level the density of states, per eV and atom and averaged over about 0.1 eV, is highest (0.75) at −0.95 eV. Within 1.5 eV of the Fermi level it is lowest (0.19) at +0.65 eV."]}, "run_times": {"this_property": ["Our DFT code, r²SCAN single point with density of states, 2 runs (18 atoms, 8×8×8 k-mesh, 14×14×14 k-mesh for the density of states): 5.4 to 13 min each on 16 vCPUs.", "Of these, the runs added for the analysis of the shells (methods run: r²SCAN) used 3.5 vCPU-hours.", "Of these, the runs added for the analysis of the Fermi level (methods run: r²SCAN) used 87 vCPU-minutes.", "A calculation may also rest on runs that weren't added for it."]}}